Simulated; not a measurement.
{"series": "Diffusion of N as an interstitial along grain boundaries of RuAl (CsCl type)", "what_changes": "the boundary", "about": "These values are gathered from the members' own records, and the series may have further members that aren't given here. A pair of members is compared in the methods that have both. The methods disagree on it if two put it in opposite orders, each by more than any stated margin, and it's otherwise too close to tell if one is within that margin. Signs are counted likewise. A percentage is null where the mean size is within the margin. Agreement between methods doesn't show that they're right.", "quantities": [{"quantity": "migration barrier in the easiest direction, in eV", "methods_and_checks": ["r²SCAN forms and saddles in the DFT code, from a learned potential's search, with the other methods as single points on those structures, scaled to their own lattices. They're at 0 K, with one defect in a small periodic cell. Each migration barrier counts from the lowest state in its own cell, so a boundary that binds the mover can have a higher one than the crystal and still carry more. A migration barrier leaves out the cost of forming the defect. Antisites weren't sought beside a guest, while one of the host's own defects stands for any small group that was found with that atom less or more. Too few measurements could be compared to pass or fail our migration barriers in conducting compounds. The mean error of r²SCAN was 1.56 eV for 3 loosely measured activation energies of guests in films of TiN (205% of their size, with all of ours too high). Such measurements disagree widely, and a film may have open gaps between its grains."], "members": [{"member": "Σ3 (112)[1-10] symmetric tilt boundary", "r²SCAN": 2.0, "PBEsol": 1.92, "RPBE": 1.74}, {"member": "Σ5 (210)[001] symmetric tilt boundary", "r²SCAN": 0.51, "PBEsol": 0.46, "RPBE": 0.35}, {"member": "Σ5 (310)[001] symmetric tilt boundary", "r²SCAN": 0.99, "PBEsol": 0.88, "RPBE": 0.87}, {"member": "Σ7 (321)[-111] symmetric tilt boundary", "r²SCAN": 1.44, "PBEsol": 1.37, "RPBE": 1.25}, {"member": "Σ3 (111)[1-10] symmetric tilt boundary", "r²SCAN": 1.28, "PBEsol": 1.12, "RPBE": 0.89}, {"member": "Σ9 (221)[1-10] symmetric tilt boundary", "r²SCAN": 1.48, "PBEsol": 1.44, "RPBE": 1.27}], "agreement": {"margin": 0.05, "all methods": {"on_each_member's_sign": {"agree": 6, "disagree": 0}, "on_each_pair's_order": {"agree": 13, "disagree": 0, "too_close_to_tell": 2}}, "PBEsol against r²SCAN": {"on_each_member's_sign": {"agree": 6, "disagree": 0}, "on_each_pair's_order": {"agree": 14, "disagree": 0, "too_close_to_tell": 1}, "mean_difference": -0.085, "mean_absolute_difference_as_percent_of_the_mean_size": 6.6, "mean_absolute_difference_in_changes_between_members_as_percent_of_their_mean_size": 8.7}, "RPBE against r²SCAN": {"on_each_member's_sign": {"agree": 6, "disagree": 0}, "on_each_pair's_order": {"agree": 13, "disagree": 0, "too_close_to_tell": 2}, "mean_difference": -0.222, "mean_absolute_difference_as_percent_of_the_mean_size": 17.3, "mean_absolute_difference_in_changes_between_members_as_percent_of_their_mean_size": 18.4}}}, {"quantity": "segregation energy of the lowest state, in eV (negative where it's bound)", "methods_and_checks": ["r²SCAN forms and saddles in the DFT code, from a learned potential's search, with the other methods as single points on those structures, scaled to their own lattices. They're at 0 K, with one defect in a small periodic cell. Each migration barrier counts from the lowest state in its own cell, so a boundary that binds the mover can have a higher one than the crystal and still carry more. A migration barrier leaves out the cost of forming the defect. Antisites weren't sought beside a guest, while one of the host's own defects stands for any small group that was found with that atom less or more. Too few measurements could be compared to pass or fail our migration barriers in conducting compounds. The mean error of r²SCAN was 1.56 eV for 3 loosely measured activation energies of guests in films of TiN (205% of their size, with all of ours too high). Such measurements disagree widely, and a film may have open gaps between its grains."], "members": [{"member": "Σ3 (112)[1-10] symmetric tilt boundary", "r²SCAN": -1.01, "PBEsol": -1.06, "RPBE": -0.96}, {"member": "Σ5 (210)[001] symmetric tilt boundary", "r²SCAN": -0.13, "PBEsol": -0.16, "RPBE": -0.13}, {"member": "Σ5 (310)[001] symmetric tilt boundary", "r²SCAN": -0.65, "PBEsol": -0.69, "RPBE": -0.73}, {"member": "Σ7 (321)[-111] symmetric tilt boundary", "r²SCAN": -0.68, "PBEsol": -0.79, "RPBE": -0.7}, {"member": "Σ3 (111)[1-10] symmetric tilt boundary", "r²SCAN": 0.15, "PBEsol": 0.12, "RPBE": 0.13}, {"member": "Σ9 (221)[1-10] symmetric tilt boundary", "r²SCAN": -0.64, "PBEsol": -0.68, "RPBE": -0.65}], "agreement": {"margin": 0.05, "all methods": {"on_each_member's_sign": {"agree": 6, "disagree": 0}, "on_each_pair's_order": {"agree": 12, "disagree": 0, "too_close_to_tell": 3}}, "PBEsol against r²SCAN": {"on_each_member's_sign": {"agree": 6, "disagree": 0}, "on_each_pair's_order": {"agree": 12, "disagree": 0, "too_close_to_tell": 3}, "mean_difference": -0.05, "mean_absolute_difference_as_percent_of_the_mean_size": 9.2, "mean_absolute_difference_in_changes_between_members_as_percent_of_their_mean_size": 6.2}, "RPBE against r²SCAN": {"on_each_member's_sign": {"agree": 6, "disagree": 0}, "on_each_pair's_order": {"agree": 12, "disagree": 0, "too_close_to_tell": 3}, "mean_difference": -0.0133, "mean_absolute_difference_as_percent_of_the_mean_size": 5.5, "mean_absolute_difference_in_changes_between_members_as_percent_of_their_mean_size": 9.7}}}, {"quantity": "migration barrier in the easiest direction less the perfect crystal's, in eV", "methods_and_checks": ["r²SCAN forms and saddles in the DFT code, from a learned potential's search, with the other methods as single points on those structures, scaled to their own lattices. They're at 0 K, with one defect in a small periodic cell. Each migration barrier counts from the lowest state in its own cell, so a boundary that binds the mover can have a higher one than the crystal and still carry more. A migration barrier leaves out the cost of forming the defect. Antisites weren't sought beside a guest, while one of the host's own defects stands for any small group that was found with that atom less or more. Too few measurements could be compared to pass or fail our migration barriers in conducting compounds. The mean error of r²SCAN was 1.56 eV for 3 loosely measured activation energies of guests in films of TiN (205% of their size, with all of ours too high). Such measurements disagree widely, and a film may have open gaps between its grains."], "members": [{"member": "Σ3 (112)[1-10] symmetric tilt boundary", "r²SCAN": 0.02, "PBEsol": 0.12, "RPBE": 0.1}, {"member": "Σ5 (210)[001] symmetric tilt boundary", "r²SCAN": -1.47, "PBEsol": -1.34, "RPBE": -1.29}, {"member": "Σ5 (310)[001] symmetric tilt boundary", "r²SCAN": -0.98, "PBEsol": -0.92, "RPBE": -0.77}, {"member": "Σ7 (321)[-111] symmetric tilt boundary", "r²SCAN": -0.54, "PBEsol": -0.43, "RPBE": -0.39}, {"member": "Σ3 (111)[1-10] symmetric tilt boundary", "r²SCAN": -0.69, "PBEsol": -0.68, "RPBE": -0.75}, {"member": "Σ9 (221)[1-10] symmetric tilt boundary", "r²SCAN": -0.5, "PBEsol": -0.36, "RPBE": -0.37}], "agreement": {"margin": 0.05, "all methods": {"on_each_member's_sign": {"agree": 5, "disagree": 0, "too_close_to_tell": 1}, "on_each_pair's_order": {"agree": 13, "disagree": 0, "too_close_to_tell": 2}}, "PBEsol against r²SCAN": {"on_each_member's_sign": {"agree": 5, "disagree": 0, "too_close_to_tell": 1}, "on_each_pair's_order": {"agree": 14, "disagree": 0, "too_close_to_tell": 1}, "mean_difference": 0.0917, "mean_absolute_difference_as_percent_of_the_mean_size": 13.1, "mean_absolute_difference_in_changes_between_members_as_percent_of_their_mean_size": 9.6}, "RPBE against r²SCAN": {"on_each_member's_sign": {"agree": 5, "disagree": 0, "too_close_to_tell": 1}, "on_each_pair's_order": {"agree": 13, "disagree": 0, "too_close_to_tell": 2}, "mean_difference": 0.115, "mean_absolute_difference_as_percent_of_the_mean_size": 19.3, "mean_absolute_difference_in_changes_between_members_as_percent_of_their_mean_size": 18.5}}}, {"quantity": "activation energy of that mover's dilute flux in the easiest direction less the perfect crystal's, in eV (with the segregation energy counted)", "methods_and_checks": ["r²SCAN forms and saddles in the DFT code, from a learned potential's search, with the other methods as single points on those structures, scaled to their own lattices. They're at 0 K, with one defect in a small periodic cell. Each migration barrier counts from the lowest state in its own cell, so a boundary that binds the mover can have a higher one than the crystal and still carry more. A migration barrier leaves out the cost of forming the defect. Antisites weren't sought beside a guest, while one of the host's own defects stands for any small group that was found with that atom less or more. Too few measurements could be compared to pass or fail our migration barriers in conducting compounds. The mean error of r²SCAN was 1.56 eV for 3 loosely measured activation energies of guests in films of TiN (205% of their size, with all of ours too high). Such measurements disagree widely, and a film may have open gaps between its grains."], "members": [{"member": "Σ3 (112)[1-10] symmetric tilt boundary", "r²SCAN": -0.98, "PBEsol": -0.93, "RPBE": -0.86}, {"member": "Σ5 (210)[001] symmetric tilt boundary", "r²SCAN": -1.59, "PBEsol": -1.5, "RPBE": -1.42}, {"member": "Σ5 (310)[001] symmetric tilt boundary", "r²SCAN": -1.63, "PBEsol": -1.61, "RPBE": -1.5}, {"member": "Σ7 (321)[-111] symmetric tilt boundary", "r²SCAN": -1.22, "PBEsol": -1.22, "RPBE": -1.09}, {"member": "Σ3 (111)[1-10] symmetric tilt boundary", "r²SCAN": -0.54, "PBEsol": -0.56, "RPBE": -0.61}, {"member": "Σ9 (221)[1-10] symmetric tilt boundary", "r²SCAN": -1.14, "PBEsol": -1.04, "RPBE": -1.02}], "agreement": {"margin": 0.05, "all methods": {"on_each_member's_sign": {"agree": 6, "disagree": 0}, "on_each_pair's_order": {"agree": 14, "disagree": 0, "too_close_to_tell": 1}}, "PBEsol against r²SCAN": {"on_each_member's_sign": {"agree": 6, "disagree": 0}, "on_each_pair's_order": {"agree": 14, "disagree": 0, "too_close_to_tell": 1}, "mean_difference": 0.04, "mean_absolute_difference_as_percent_of_the_mean_size": 3.9, "mean_absolute_difference_in_changes_between_members_as_percent_of_their_mean_size": 12.2}, "RPBE against r²SCAN": {"on_each_member's_sign": {"agree": 6, "disagree": 0}, "on_each_pair's_order": {"agree": 14, "disagree": 0, "too_close_to_tell": 1}, "mean_difference": 0.1, "mean_absolute_difference_as_percent_of_the_mean_size": 10.4, "mean_absolute_difference_in_changes_between_members_as_percent_of_their_mean_size": 16.8}}}]}